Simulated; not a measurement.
{"formula": "CsLuCr2O8", "space_group": "P-3m1", "property": "orbital make-up of the electronic states", "method": {"name": "r²SCAN, with Löwdin's projections of the states", "program": "our DFT code", "known_error": "In our tests on 61 crystals, our DFT code and VASP agreed within 0.05 eV on a centre and 1 point on a share nine times in ten, but another choice of orbitals often changes a share by 10 to 60% of itself, and typically moves a centre by 0.1 eV, or by 0.3 for an early metal's d and 0.7 for a metal's p."}, "notes": ["Our DFT code projects the states on free atoms' orbitals, made orthogonal by Löwdin's method, and our own script averages over energy, so counts and shares are approximate.", "A shell's centre is the mean energy of the middle 80% of its filled states, over all its element's atoms, and its marks are the means around their 10% and 90% points. Its count includes its share of the bonds, so a formally empty shell has one too.", "What a shell has below the lowest energy that is counted, as in the 2s bands of N, O and F, is left out, so its count can be short.", "Energies are from the valence-band top, and states are counted down to −12 eV, or −17 for Cs 5p. A shell may have gaps between its marks, so its centre is a mean and needn't be a level. Weight in a distant band can pull a mark far out, and the centre too.", "The shares of the highest filled and the lowest empty state are means over any states that are degenerate with them. Those within 0.3 eV can differ, since a flatter band nearby can outweigh that state.", "The rest of the states lies in shells that aren't named, such as most elements' outer s, or in no orbital, as between the atoms. Most metals' empty p shells aren't projected on, so their neighbours' counts and shares take in part of that weight.", "The empty d shell of Cs isn't projected on, so the other atoms' shares take in part of that weight.", "The d shell of Lu is wide enough to take in part of the neighbours' states, so its weight in the filled states can be too high.", "r²SCAN puts Lu's filled 4f levels too high, so their centre is too shallow, and their share of the highest filled states can be too high.", "These states are calculated without spin–orbit coupling, which would split Cs 5p and Lu 4f.", "The remaining notes are on the crystal's structure and ground state.", "In a chromate or an alkali metal's vanadate, the gap in r²SCAN can be too wide, as four were by 15 to 23% in our tests."], "values": {"filled_shells": {"Cs 5p": {"electrons_per_atom": 6.0, "centre_eV": -5.48, "lower_mark_eV": -5.6, "upper_mark_eV": -4.4}, "Lu 5d": {"electrons_per_atom": 1.1, "centre_eV": -2.75, "lower_mark_eV": -4.2, "upper_mark_eV": -0.8}, "Lu 4f": {"electrons_per_atom": 14.0, "centre_eV": -1.46, "lower_mark_eV": -2.0, "upper_mark_eV": -1.0}, "Cr 3d": {"electrons_per_atom": 3.9, "centre_eV": -3.53, "lower_mark_eV": -4.2, "upper_mark_eV": -2.7}, "O 2p": {"electrons_per_atom": 4.7, "centre_eV": -1.93, "lower_mark_eV": -3.9, "upper_mark_eV": -0.2}}, "shares_within_0.3_eV_of_the_valence_band_top_percent": {"O 2p": 94, "Lu 4f": 5, "the rest": 1}, "shares_within_0.3_eV_of_the_conduction_band_bottom_percent": {"Cr 3d": 53, "O 2p": 34, "Lu 5d": 8, "the rest": 5}, "shares_of_the_highest_filled_state_percent": {"O 2p": 100}, "shares_of_the_lowest_empty_state_percent": {"Cr 3d": 56, "O 2p": 29, "Lu 5d": 11, "the rest": 4}}, "structure": {"cell": {"a": 5.704, "c": 8.191}, "sites": [["Cs", "1a", 0, 0, 0], ["Lu", "1b", 0, 0, 0.5], ["Cr", "2d", "1/3", "2/3", 0.272], ["O", "2d", "1/3", "2/3", 0.077], ["O", "6i", 0.1752, 0.8248, 0.3373]], "relaxed_in": "r²SCAN", "starting_structure": "a guess, made by putting other elements into a known structure and scaling its cell"}, "ground_state": {"method": "r²SCAN", "program": "our DFT code", "energy_above_hull_meV_per_atom": 0, "magnetic_order": "none"}, "notes_on_the_results": {"notes": ["The highest energy at which Cs 5p holds most of the states is −5.38 eV, and the next band begins 0.95 eV above that."]}, "run_times": {"this_property": ["Our DFT code, r²SCAN single point with density of states (12 atoms, 75 k-points, 847-point k-mesh for the density of states): 16 s on 16 vCPUs (Intel Xeon)."]}}